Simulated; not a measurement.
{"formula": "Fr3BeCl5", "space_group": "I4/mcm", "property": "Bader charges", "method": {"name": "r²SCAN+rVV10, with Bader's analysis of the density", "program": "our DFT code", "known_error": "In our tests on over 100 crystals, our DFT code's and VASP's mean charges of an element differed by 0.01 e in the median, and by about 0.3 e at most, in perchlorates, where our DFT code's match a calculation with all the electrons."}, "notes": ["A Bader charge is not an oxidation state: in a salt it's usually smaller, and in an alloy it also counts how the atoms share the space.", "Our own script averages the atoms' charges, and gives any maximum of the density on a bond between two like atoms of a non-metal or metalloid to those atoms.", "The values leave out spin–orbit coupling.", "The remaining notes are on the crystal's structure and ground state.", "Nearly all the compounds of Fr from which the hull is built are copies of like elements' compounds, so a missing competing phase is likelier than usual.", "The gap of a halide in r²SCAN+rVV10 is typically 25 to 35% too narrow, by our tests."], "values": {"mean_charges_e": {"Fr": 0.88, "Be": 1.72, "Cl": -0.87}, "mean_basin_volumes_Å3": {"Fr": 42.1, "Be": 1.8, "Cl": 34.4}}, "structure": {"cell": {"a": 9.252, "c": 14.018}, "sites": [["Fr", "4a", 0, 0, 0.25], ["Fr", "8h", 0.1678, 0.6678, 0], ["Be", "4b", 0, 0.5, 0.25], ["Cl", "4c", 0, 0, 0], ["Cl", "16l", 0.128, 0.628, 0.3327]], "relaxed_in": "r²SCAN+rVV10", "starting_structure": "a guess, made by putting other elements into another crystal's structure, with its cell estimated from like compounds, by learned potentials and a fit to DFT's volumes"}, "ground_state": {"method": "r²SCAN+rVV10", "program": "our DFT code", "energy_above_hull_meV_per_atom": 5, "magnetic_order": "none"}, "run_times": {"this_property": ["Our DFT code, r²SCAN+rVV10 single point with Bader charges (18 atoms, 75 k-points): 1.8 min on 4 vCPUs (Intel Xeon)."]}}